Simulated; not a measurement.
{"formula": "La5O4(TeO3)2Cl3", "space_group": "C2/m", "property": "effective masses", "method": {"name": "r²SCAN without spin–orbit coupling or phonons, as the bare bands' conductivity masses, averaged over each edge's carriers at 300 K", "program": "The DFT code and BoltzTraP2 26.3.1", "known_error": "We have no test on bands as narrow as its holes', whose masses depend strongly on the functional, and whose real carriers often hop as small polarons, while in our tests the electrons' masses of 12 semiconductors were 8% off HSE06's."}, "notes": ["A carrier's mass is the harmonic mean over directions.", "The distance to the next band is the least at one k-point, among the states within 0.1 eV of the edge.", "Spin–orbit coupling on its heavy atoms can change the masses markedly.", "Values are capped at 50 mₑ. A heavier mass is only rough, and the interpolation's noise can make it far too light.", "Coordinates of k are in the reciprocal axes of the conventional cell.", "The remaining notes are on the crystal's structure and ground state.", "The gap in r²SCAN is typically 20 to 30% too narrow, by our tests."], "structure": {"cell": {"a": 13.062, "b": 5.733, "c": 10.288, "beta": 91.55}, "sites": [["La", "2a", 0, 0, 0], ["La", "4i", 0.2925, 0, 0.1074], ["La", "4i", 0.3927, 0, 0.7646], ["Te", "4i", 0.0804, 0, 0.675], ["Cl", "2d", 0, 0.5, 0.5], ["Cl", "4i", 0.1647, 0, 0.3539], ["O", "4i", 0.2167, 0, 0.727], ["O", "8j", 0.0468, 0.2401, 0.7933], ["O", "8j", 0.147, 0.254, 0.058]], "relaxed_in": "r²SCAN", "starting_structure": "a guess, made by putting other elements into another crystal's structure, and relaxing or resizing it with learned potentials"}, "values": {"electron_mass_mₑ": 1.5, "electron_masses_by_direction_mₑ": {"along b": 0.66, "normal to the ab plane": 2.3, "along a": 48}, "electron_density_of_states_mass_mₑ": 3.4, "effective_density_of_conduction_states_at_300_K_per_cm3": 1.6e+20, "conduction_bottom_at": "near k = (0, 0.51, 0.5)", "distance_to_the_next_conduction_band_eV": 0.44, "hole_mass_mₑ": 3.3, "hole_masses_by_direction_mₑ": {"along b": 1.3, "at 3° from a": 8.8, "at 3° from the normal to the ab plane": "over 50"}, "hole_density_of_states_mass_mₑ": 5.5, "effective_density_of_valence_states_at_300_K_per_cm3": 3.2e+20, "valence_top_at": "zone-boundary point k = (1, 0, −0.5)", "distance_to_the_next_valence_band_eV": 0.06}, "ground_state": {"method": "r²SCAN", "program": "dft", "energy_above_hull_meV_per_atom": 0, "magnetic_order": "none"}, "notes_on_the_results": {"notes": ["Holes, whose edge lies at the zone-boundary point k = (1, 0, −0.5): 1.29 mₑ along b, 8.76 at 3° from a and 140 at 3° from the normal to the ab plane, with a harmonic mean of 3.34. Their density-of-states mass, with all bands and valleys, is 5.50 mₑ. At the edge's own wavevector, the next band lies 0.07 eV lower. Among the states within 0.1 eV of the edge, that vertical distance falls to about 0.06 eV."]}, "run_times": {"this_property": ["r²SCAN single point with band energies, 5 runs (20 atoms, 30 k-points): from 15 s (bands at 259 k-points) to 97 s (bands at 320 k-points) on 16 vCPUs, summing to 3.7 min.", "r²SCAN single point with band energies (20 atoms, 30 k-points, bands at 2 k-points): 29 s on 4 vCPUs (Intel Xeon).", "BoltzTraP2, band interpolation and Boltzmann transport (20 atoms, 7 bands, 541 irreducible k-points): 7 s on 4 vCPUs (AMD EPYC).", "Together these used 62 vCPU-minutes."]}}